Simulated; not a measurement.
{"series": "Ordered monolayers: R = benzyl; bare AlN(10-10); 2.59 molecules per nm²", "what_changes": "the head", "about": "These values are gathered from the members' own records, and the series may have further members that aren't given here. A pair of members is compared in the methods that have both. The methods disagree on it if two put it in opposite orders, each by more than any stated margin, and it's otherwise too close to tell if one is within that margin. Signs are counted likewise. A percentage is null where the mean size is within the margin. Agreement between methods doesn't show that they're right.", "quantities": [{"quantity": "the energy of the equation, per molecule, in eV", "methods_and_checks": ["Plane-wave PAW DFT in VASP 6.6.1, at 0 K with no vibrations. rev-vdW-DF2 relaxed the structures, and r²SCAN+rVV10, optB88-vdW and BEEF-vdW are single points on those. These calculations missed our marks against measured monolayers, as their changes of work function are off by 69 to 87%, mostly too negative, and their energies are unchecked. A second, harder search of 55 random layers found a packing over 0.1 eV lower for 3 of them, by up to 0.3 eV (16%). It moved their changes of work function, which depend strongly on the packing, by about 0.14 eV (12%) on average, and by up to 1.6 eV."], "members": [{"member": "R–COOH → RCOO* + H*", "rev-vdW-DF2": -4.99, "r²SCAN+rVV10": -5.34, "optB88-vdW": -5.28, "BEEF-vdW": -4.59}, {"member": "R–PO(OH)₂ → RPO₃H* + H*", "note": "Protons moved as it relaxed. In each cell the molecules have given 4 to the face, where by the equation they give 2. The values are of the relaxed structure.", "rev-vdW-DF2": -7.0, "r²SCAN+rVV10": -7.48, "optB88-vdW": -7.33, "BEEF-vdW": -6.47}, {"member": "R–SH → RS* + H*", "rev-vdW-DF2": -3.53, "r²SCAN+rVV10": -3.76, "optB88-vdW": -3.7, "BEEF-vdW": -3.07}], "agreement": {"margin": 0.1, "all methods": {"on_each_member's_sign": {"agree": 3, "disagree": 0}, "on_each_pair's_order": {"agree": 3, "disagree": 0}}, "r²SCAN+rVV10 against rev-vdW-DF2": {"on_each_member's_sign": {"agree": 3, "disagree": 0}, "on_each_pair's_order": {"agree": 3, "disagree": 0}, "mean_difference": -0.353, "mean_absolute_difference_as_percent_of_the_mean_size": 6.8, "mean_absolute_difference_in_changes_between_members_as_percent_of_their_mean_size": 7.2}, "optB88-vdW against rev-vdW-DF2": {"on_each_member's_sign": {"agree": 3, "disagree": 0}, "on_each_pair's_order": {"agree": 3, "disagree": 0}, "mean_difference": -0.263, "mean_absolute_difference_as_percent_of_the_mean_size": 5.1, "mean_absolute_difference_in_changes_between_members_as_percent_of_their_mean_size": 4.6}, "BEEF-vdW against rev-vdW-DF2": {"on_each_member's_sign": {"agree": 3, "disagree": 0}, "on_each_pair's_order": {"agree": 3, "disagree": 0}, "mean_difference": 0.463, "mean_absolute_difference_as_percent_of_the_mean_size": 9.0, "mean_absolute_difference_in_changes_between_members_as_percent_of_their_mean_size": 3.7}}}, {"quantity": "the change of work function, in eV", "methods_and_checks": ["Plane-wave PAW DFT in VASP 6.6.1, at 0 K with no vibrations. rev-vdW-DF2 relaxed the structures, and r²SCAN+rVV10, optB88-vdW and BEEF-vdW are single points on those. These calculations missed our marks against measured monolayers, as their changes of work function are off by 69 to 87%, mostly too negative, and their energies are unchecked. A second, harder search of 55 random layers found a packing over 0.1 eV lower for 3 of them, by up to 0.3 eV (16%). It moved their changes of work function, which depend strongly on the packing, by about 0.14 eV (12%) on average, and by up to 1.6 eV."], "members": [{"member": "R–COOH → RCOO* + H*", "rev-vdW-DF2": -1.42, "r²SCAN+rVV10": -1.43, "optB88-vdW": -1.42, "BEEF-vdW": -1.34}, {"member": "R–PO(OH)₂ → RPO₃H* + H*", "note": "Protons moved as it relaxed. In each cell the molecules have given 4 to the face, where by the equation they give 2. The values are of the relaxed structure.", "rev-vdW-DF2": 0.45, "r²SCAN+rVV10": 0.54, "optB88-vdW": 0.46, "BEEF-vdW": 0.61}, {"member": "R–SH → RS* + H*", "rev-vdW-DF2": -0.91, "r²SCAN+rVV10": -0.89, "optB88-vdW": -0.9, "BEEF-vdW": -0.82}], "agreement": {"margin": 0.3, "all methods": {"on_each_member's_sign": {"agree": 3, "disagree": 0}, "on_each_pair's_order": {"agree": 3, "disagree": 0}}, "r²SCAN+rVV10 against rev-vdW-DF2": {"on_each_member's_sign": {"agree": 3, "disagree": 0}, "on_each_pair's_order": {"agree": 3, "disagree": 0}, "mean_difference": 0.0333, "mean_absolute_difference_as_percent_of_the_mean_size": 4.3, "mean_absolute_difference_in_changes_between_members_as_percent_of_their_mean_size": 5.3}, "optB88-vdW against rev-vdW-DF2": {"on_each_member's_sign": {"agree": 3, "disagree": 0}, "on_each_pair's_order": {"agree": 3, "disagree": 0}, "mean_difference": 0.00667, "mean_absolute_difference_as_percent_of_the_mean_size": 0.7, "mean_absolute_difference_in_changes_between_members_as_percent_of_their_mean_size": 0.5}, "BEEF-vdW against rev-vdW-DF2": {"on_each_member's_sign": {"agree": 3, "disagree": 0}, "on_each_pair's_order": {"agree": 3, "disagree": 0}, "mean_difference": 0.11, "mean_absolute_difference_as_percent_of_the_mean_size": 11.9, "mean_absolute_difference_in_changes_between_members_as_percent_of_their_mean_size": 4.3}}}]}